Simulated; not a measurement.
{"property": "nucleation of a metal on a surface: a small cluster, flat against heaped", "metal": "Ir", "atoms": 5, "substrate": "Cu(100)", "series": ["Ir clusters on Cu(100), by the number of atoms", "Clusters of 5 atoms on Cu(100), by the metal", "Clusters of 5 Ir atoms, by the substrate"], "slab": "The slab was cut from the bulk crystal, and its lowest 32 atoms are held. Its cell has 80 atoms.", "method": "Plane-wave PAW DFT, with a dipole correction, a 3×3 k-mesh and 0.15 eV of Gaussian smearing, from which the energies are extrapolated to none. r²SCAN+rVV10 (cutoff 570 eV) chose the structures. RPBE (420 eV) and PBEsol (420 eV) relaxed those again wherever they give a value, with no wider search. Each of these has its own lattice constant. In the DFT code each final energy had a search for lower electronic states with collinear spins, which doesn't try every magnetic order. There is no spin–orbit, zero-point or thermal term, and no vibrations were calculated. The free atom is in each method's lowest state, which needn't be the real atom's.", "search": "The learned potentials PET-MAD-S v1.6.0 and PET-OMat-S v1.0.0 (with D3) relaxed 200 random, grown and altered starts, and any that split or came within 4.3 Å of its periodic image was dropped. r²SCAN+rVV10 at 450 eV on a 2×2 k-mesh shifted off Γ began to relax 12 of their low structures, and went on with 3, of which 2 had the full settings. A potential also chose some of the relaxations' steps, but every structure here ends on DFT's own forces (at most 0.06 eV/Å, or 0.08 in the other relaxed methods).", "definitions": "A cluster is heaped if an atom sits on top of others, or stands over 1.2 Å above one and clearly further from the slab, so an upright one counts. Any other is called flat, and can be tilted, puckered or even three-dimensional. Either may be a saddle. One under which a bond of the slab has parted counts apart, as reacted. Reactions, alloying and defects weren't searched for. But for their difference, the energies are of the lower of flat and heaped, and a positive binding is a gain.", "known_errors": "This method missed our own marks against measurements. In r²SCAN+rVV10, dimers' binding on metals had a median error of 47% (0.09 eV; always guessing the measured median gives 34%), too strong in 6 of 14, with the right sign in 10 of 11 changes over 0.1 eV. Lone atoms' binding, nearly all on metals, had a median error of 26% (0.53 eV; always guessing the measured median gives 15%), too strong in 21 of 26, with the right sign in 48 of 62 changes over 0.1 eV. Whether the flat cluster of six is the lower gave the observed wetting in 50 of 59 pairs, and wrongly said 'wets' in 9 and 'does not wet' in 0, while guessing that metals alone are wetted gets 50. No nitride, silica or passivated face was among these. A search of twice the effort from another seed, on 25 random pairs of this sort, ended over 0.1 eV lower for 8 of 129 structures and as much higher for 1 (by at most 1.2 eV, or 11% of that one's binding against free atoms). It found 6 forms that the first hadn't, and missed 3. With a denser mesh (and a metal one layer thicker) or a wider sheet, the binding per atom of 12 clusters of four against free atoms moved by at most 0.09 eV (2%). Heaped less flat moved by at most 0.11 eV (10% of its mean size), but for one case whose new search missed the lowest heap, by 2.0 eV.", "doubts": ["Some of these results are doubtful; see the notes after them."], "energies_eV": {"heaped less flat, for the whole cluster (positive if flat is lower)": {"r²SCAN+rVV10": 0.76, "RPBE": 0.42, "PBEsol": 0.58}, "binding per atom, against lone adatoms": {"r²SCAN+rVV10": 1.06, "RPBE": 0.89, "PBEsol": 1.07}, "binding of the last atom, against a lone adatom": {"r²SCAN+rVV10": 1.15, "RPBE": 1.03, "PBEsol": 1.25}, "energy per atom over the bulk metal": {"r²SCAN+rVV10": 1.49, "RPBE": 1.34, "PBEsol": 1.57}, "binding per atom, against free atoms": {"r²SCAN+rVV10": 6.09, "RPBE": 5.19, "PBEsol": 6.81}, "binding against two clusters, of 3 and 2 atoms": {"r²SCAN+rVV10": 1.54, "RPBE": 1.3, "PBEsol": 1.68}}, "agreement_on_the_sign": {"heaped less flat, for the whole cluster (positive if flat is lower)": "all 3 methods agree", "binding per atom, against lone adatoms": "all 3 methods agree"}, "structures_in_r²SCAN+rVV10": {"surface_cell_ang": [[10.07, 0.0], [0.0, 10.07]], "flat": {"shape": "planar", "raised_atoms": 0, "distances_between_neighbours_ang": [2.42, 2.44, 2.44, 2.44, 2.45], "each_atom's_nearest_in_the_slab_ang": ["Cu 2.50, Cu 2.52, Cu 2.59, Cu 2.62", "Cu 2.52, Cu 2.54, Cu 2.56, Cu 2.60", "Cu 2.48, Cu 2.49, Cu 2.49, Cu 2.54", "Cu 2.55, Cu 2.55, Cu 2.57, Cu 2.61", "Cu 2.52, Cu 2.53, Cu 2.54, Cu 2.56"], "heights_over_the_clean_slab's_highest_atom_but_H_ang": [1.77, 1.81, 1.77, 1.85, 1.7], "largest_move_of_a_slab_atom_but_H_ang": 0.17, "bader_charge_e": -1.3, "atoms'_Hirshfeld_moments_muB": [0.5, 0.8, 0.6, 0.6, 0.4], "moment_of_the_cell_muB": 3.1, "work_function_eV": 5.04, "binding_within_the_cluster_lifted_off_and_frozen_eV": 16.35, "binding_of_that_frozen_cluster_to_the_slab_eV": 14.09, "distance_to_its_periodic_image_ang": 5.2, "atoms_from_its_middle_ang": ["Ir 0.44 1.51 -0.01", "Ir -1.98 1.46 0.03", "Ir 2.95 -1.05 -0.01", "Ir -1.93 -0.98 0.07", "Ir 0.52 -0.93 -0.08"], "nearest_slab_atoms_ang": ["Cu 4.28 -2.33 -1.66", "Cu 1.76 -2.39 -1.73", "Cu 4.28 0.24 -1.68", "Cu 1.74 2.79 -1.72", "Cu -0.79 2.84 -1.76", "Cu -3.32 2.74 -1.67", "Cu 1.83 0.31 -1.84", "Cu -0.77 -2.37 -1.74", "Cu -3.36 0.21 -1.70", "Cu -3.27 -2.31 -1.65", "Cu -0.79 0.24 -1.94"]}, "heaped": {"shape": "three-dimensional", "raised_atoms": 1, "distances_between_neighbours_ang": [2.49, 2.49, 2.49, 2.49, 2.53, 2.53, 2.53, 2.53], "each_atom's_nearest_in_the_slab_ang": ["Cu 2.48, Cu 2.52, Cu 2.52, Cu 2.58", "Cu 2.48, Cu 2.52, Cu 2.52, Cu 2.58", "Cu 3.71", "Cu 2.48, Cu 2.52, Cu 2.52, Cu 2.58", "Cu 2.48, Cu 2.52, Cu 2.52, Cu 2.58"], "heights_over_the_clean_slab's_highest_atom_but_H_ang": [1.72, 1.72, 3.54, 1.72, 1.72], "largest_move_of_a_slab_atom_but_H_ang": 0.16, "bader_charge_e": -0.9, "atoms'_Hirshfeld_moments_muB": [0.7, 0.7, 0.3, 0.7, 0.7], "moment_of_the_cell_muB": 3.3, "work_function_eV": 4.74, "binding_within_the_cluster_lifted_off_and_frozen_eV": 17.41, "binding_of_that_frozen_cluster_to_the_slab_eV": 12.27, "distance_to_its_periodic_image_ang": 7.6, "atoms_from_its_middle_ang": ["Ir 1.25 -1.25 -0.36", "Ir -1.25 -1.25 -0.36", "Ir 0.00 0.00 1.46", "Ir -1.25 1.25 -0.36", "Ir 1.25 1.25 -0.36"], "nearest_slab_atoms_ang": ["Cu 2.57 2.57 -2.01", "Cu 2.57 -2.57 -2.01", "Cu -2.57 2.57 -2.01", "Cu -2.57 -2.57 -2.01", "Cu 2.63 0.00 -2.06", "Cu 0.00 2.63 -2.06", "Cu -2.63 0.00 -2.06", "Cu 0.00 -2.63 -2.06", "Cu 0.00 0.00 -2.25"]}}, "lone_adatom": {"binding_against_the_free_atom_eV": {"r²SCAN+rVV10": 5.02, "RPBE": 4.3, "PBEsol": 5.74}, "in_r²SCAN+rVV10": {"each_atom's_nearest_in_the_slab_ang": ["Cu 2.39, Cu 2.39, Cu 2.39, Cu 2.39"], "heights_over_the_clean_slab's_highest_atom_but_H_ang": [1.55], "largest_move_of_a_slab_atom_but_H_ang": 0.12, "bader_charge_e": -0.51, "atoms'_Hirshfeld_moments_muB": [0.6], "moment_of_the_cell_muB": 0.6, "work_function_eV": 4.59}}, "free_atom's_unpaired_electrons": {"r²SCAN+rVV10": 3.0, "RPBE": 3.0, "PBEsol": 3.0}, "bulk_metal_cohesive_energy_eV": {"r²SCAN+rVV10": 7.58, "RPBE": 6.53, "PBEsol": 8.38}, "clean_slab_in_r²SCAN+rVV10": {"work_function_eV": 4.6}, "other_runs": "Those of the lone adatom, the clean slab and the other references are in this pair's record of two atoms, and each smaller cluster's in its own.", "notes_on_the_results": {"doubts": ["With 4 and 5 Ir a learned potential gave a lower structure that came too near its periodic image, such as an endless chain, so a larger cell may hold a lower and longer shape.", "With 3 Ir a reacted structure lies lower in r²SCAN+rVV10, so the intact ones that the energies use are only metastable."]}, "run_times": ["search for a cluster's structures on the learned potential PET-MAD-S v1.6.0 (85 atoms): 701 s on 8 vCPUs (AMD EPYC).", "search for a cluster's structures on the learned potential PET-OMat-S v1.0.0 (85 atoms): 431 s on 8 vCPUs (AMD EPYC).", "r²SCAN+rVV10 points of a first look at a cluster (first steps chosen on PET-MAD-S v1.6.0, corrected to them), in the DFT code, 8 runs (85 atoms): 267 to 603 s each on 8 vCPUs (AMD EPYC, Intel Xeon).", "r²SCAN+rVV10 points of a first look at a cluster (first steps chosen on PET-OMat-S v1.0.0, corrected to them), in the DFT code, 4 runs (85 atoms): 246 to 692 s each on 8 vCPUs (AMD EPYC, Intel Xeon).", "r²SCAN+rVV10 points that relax a cluster (first steps chosen on PET-OMat-S v1.0.0, corrected to them), in the DFT code, 2 runs (85 atoms): 1,230 to 2,116 s each on 8 vCPUs (Intel Xeon).", "r²SCAN+rVV10 points that relax a cluster, with the search for lower states (first steps chosen on PET-OMat-S v1.0.0, corrected to them), in the DFT code (85 atoms): 3,223 s on 16 vCPUs (AMD EPYC).", "r²SCAN+rVV10 points that relax a cluster, with the search for lower states (first steps chosen on PET-MAD-S v1.6.0, corrected to them), in the DFT code (85 atoms): 3,617 s on 16 vCPUs (AMD EPYC).", "RPBE points that relax a cluster, with the search for lower states (first steps chosen on PET-OMat-S v1.0.0, corrected to them), in the DFT code (85 atoms): 913 s on 16 vCPUs (AMD EPYC).", "PBEsol points that relax a cluster, with the search for lower states (first steps chosen on PET-OMat-S v1.0.0, corrected to them), in the DFT code (85 atoms): 792 s on 16 vCPUs (AMD EPYC).", "r²SCAN+rVV10 single points of a cluster lifted off its slab, with the search for lower states, in the DFT code, 2 runs (5 atoms): 628 to 886 s each on 8 vCPUs (AMD EPYC).", "RPBE points that relax a cluster, with the search for lower states (first steps chosen on PET-MAD-S v1.6.0, corrected to them), in the DFT code (85 atoms): 946 s on 16 vCPUs (AMD EPYC).", "PBEsol points that relax a cluster, with the search for lower states (first steps chosen on PET-MAD-S v1.6.0, corrected to them), in the DFT code (85 atoms): 765 s on 16 vCPUs (Intel Xeon)."]}